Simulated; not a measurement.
{"formula": "BiO(NO3)", "space_group": "Pcca", "property": "phonon spectrum", "method": {"name": "harmonic phonons by finite displacements in r²SCAN+rVV10", "program": "The DFT code for the forces and phonopy 4.13 for the interpolation, with our own scripts for the force constants and sums", "known_error": "In our tests of r²SCAN on insulators without moments, the highest optical frequency at Γ, without any longitudinal shift, was typically 1.3% from the measured one (91 crystals) and the entropy at 298 K 1.2% (62), with nine in ten within about 6 and 4%, but one soft polar mode was 30% too low."}, "notes": ["The force constants are from frozen waves at 8 distinct wavevectors, on a superlattice that is at least 11 Å across.", "The LO–TO splitting is from Born charges and ε∞ found by perturbation theory with r²SCAN.", "The optical frequencies at Γ are without the shift of the longitudinal modes.", "The sums over the modes are given whether or not the crystal survives to each temperature, and leave out anharmonicity and thermal expansion.", "An instability between the calculated wavevectors could be missed, as could a weak one to a uniform strain.", "The Debye temperature is that of a Debye spectrum with the same mean frequency, and can lie far from the usual one, which rests on the sound waves.", "The dispersion's lines are in the reciprocal axes of the conventional cell, and run from Γ up to the wave that doubles the primitive cell. A point with * is interpolated, which is least sure for the lowest branches, and can make a real mode imaginary. At ζ = 0 the longitudinal modes have their shift for that direction.", "Wavevectors q are in the reciprocal axes of the conventional cell.", "The vibrations are calculated without spin–orbit coupling, which can shift them with such heavy atoms.", "The remaining notes are on the crystal's structure and ground state.", "Without spin–orbit coupling, a wide gap in r²SCAN+rVV10 of an oxide of Bi is typically within about 10% of the measured edge of absorption.", "With spin–orbit coupling a gap in r²SCAN+rVV10 is usually too narrow, so it needn't be nearer the real one than the gap without."], "caution": "Some of these results are doubtful; see the notes after them.", "structure": {"cell": {"a": 5.63, "b": 9.223, "c": 5.646}, "sites": [["Bi", "4c", 0, 0.1321, 0.25], ["N", "4c", 0, 0.6366, 0.25], ["O", "4c", 0, 0.5067, 0.25], ["O", "4d", 0.25, 0, 0.0141], ["O", "8f", 0.1351, 0.2896, 0.8878]], "relaxed_in": "r²SCAN+rVV10", "starting_structure": "a guess, made by putting other elements into another crystal's structure, and relaxing or resizing it with learned potentials"}, "values": {"has_imaginary_modes": false, "highest_frequency_cm-1": 1639, "optical_frequencies_at_gamma_cm-1": [44, 48, 58, 63, 66, 72, 79, 80, 86, 89, 91, 92, 102, 110, 136, 138, 148, 154, 157, 160, 161, 170, 175, 179, 187, 197, 201, 204, 212, 226, 229, 234, 236, 238, 239, 264, 265, 276, 339, 368, 404, 423, 478, 489, 507, 685, 685, 685, 690, 704, 706, 709, 711, 800, 800, 800, 800, 1043, 1044, 1045, 1058, 1172, 1173, 1175, 1175, 1553, 1555, 1559, 1619], "highest_longitudinal_frequency_at_gamma_cm-1": 1639, "frequencies_at_zone_boundary_cm-1": {"q = (0, 1/2, 0)": [22, 29, 42, 46, 46, 62, 64, 71, 71, 74, 81, 86, 90, 90, 93, 104, 112, 122, 146, 151, 157, 158, 163, 163, 173, 185, 188, 189, 200, 203, 204, 210, 226, 230, 233, 234, 236, 241, 262, 264, 276, 339, 368, 404, 423, 488, 506, 524, 685, 685, 685, 690, 704, 706, 709, 711, 800, 800, 800, 800, 1043, 1044, 1058, 1062, 1172, 1172, 1175, 1176, 1554, 1555, 1619, 1639], "q = (1/2, 1/2, 0)": [48, 48, 60, 60, 65, 65, 71, 71, 85, 85, 89, 89, 92, 92, 124, 124, 127, 127, 140, 140, 150, 150, 157, 157, 163, 163, 179, 179, 194, 194, 206, 206, 230, 230, 237, 237, 251, 251, 312, 312, 344, 344, 400, 400, 461, 461, 470, 470, 685, 685, 687, 687, 709, 709, 710, 710, 800, 800, 801, 801, 1042, 1042, 1049, 1049, 1196, 1196, 1196, 1196, 1551, 1551, 1582, 1582], "q = (0, 1/2, 1/2)": [50, 50, 58, 58, 66, 66, 67, 67, 85, 85, 90, 90, 93, 93, 122, 122, 138, 138, 139, 139, 153, 153, 156, 156, 156, 156, 178, 178, 195, 195, 209, 209, 225, 225, 239, 239, 239, 239, 336, 336, 354, 354, 386, 386, 444, 444, 481, 481, 685, 685, 687, 687, 707, 707, 712, 712, 801, 801, 801, 801, 1041, 1041, 1049, 1049, 1194, 1194, 1197, 1197, 1552, 1552, 1582, 1582], "q = (0, 0, 1/2)": [50, 50, 57, 57, 64, 64, 67, 67, 78, 78, 90, 90, 95, 95, 123, 123, 144, 144, 144, 144, 150, 150, 153, 153, 167, 167, 171, 171, 188, 188, 214, 214, 227, 227, 229, 229, 247, 247, 336, 336, 354, 354, 386, 386, 454, 454, 478, 478, 685, 685, 687, 687, 707, 707, 712, 712, 800, 800, 801, 801, 1041, 1041, 1049, 1049, 1188, 1188, 1207, 1207, 1550, 1550, 1582, 1582], "q = (1/2, 0, 0)": [53, 53, 54, 54, 66, 66, 67, 67, 86, 86, 90, 90, 91, 91, 123, 123, 140, 140, 146, 146, 148, 148, 156, 156, 170, 170, 177, 177, 181, 181, 203, 203, 226, 226, 236, 236, 257, 257, 312, 312, 345, 345, 400, 400, 467, 467, 469, 469, 685, 685, 687, 687, 709, 709, 710, 710, 800, 800, 801, 801, 1041, 1041, 1049, 1049, 1187, 1187, 1208, 1208, 1549, 1549, 1582, 1582], "q = (1/2, 0, 1/2)": [60, 60, 60, 60, 63, 63, 63, 63, 76, 76, 76, 76, 134, 134, 134, 134, 144, 144, 144, 144, 152, 152, 152, 152, 173, 173, 173, 173, 195, 195, 195, 195, 220, 220, 220, 220, 326, 326, 326, 326, 379, 379, 379, 379, 440, 440, 440, 440, 686, 686, 686, 686, 711, 711, 711, 711, 800, 800, 800, 800, 1044, 1044, 1044, 1044, 1210, 1210, 1210, 1210, 1563, 1563, 1563, 1563], "q = (1/2, 1/2, 1/2)": [61, 61, 61, 61, 63, 63, 63, 63, 74, 74, 74, 74, 134, 134, 134, 134, 146, 146, 146, 146, 153, 153, 153, 153, 176, 176, 176, 176, 188, 188, 188, 188, 222, 222, 222, 222, 325, 325, 325, 325, 379, 379, 379, 379, 440, 440, 440, 440, 686, 686, 686, 686, 711, 711, 711, 711, 800, 800, 800, 800, 1044, 1044, 1044, 1044, 1210, 1210, 1210, 1210, 1562, 1562, 1562, 1562]}, "dispersion_cm-1": {"(ζ, 0, 0)": {"ζ = 0": [0, 0, 0, 48, 48, 58, 63, 70, 72, 79, 80, 86, 89, 91, 92, 110, 133, 136, 138, 149, 154, 157, 160, 161, 170, 179, 187, 197, 199, 201, 204, 226, 229, 234, 235, 238, 239, 264, 265, 276, 282, 368, 404, 423, 428, 478, 489, 507, 685, 685, 685, 690, 706, 707, 709, 711, 800, 800, 800, 801, 1043, 1044, 1045, 1058, 1172, 1173, 1175, 1240, 1553, 1555, 1559, 1619], "ζ = 1/4*": [31, 31, 54, 59, 61, 62, 66, 70, 73, 80, 84, 86, 88, 92, 98, 126, 130, 136, 144, 147, 151, 154, 154, 167, 172, 177, 178, 181, 188, 197, 201, 215, 226, 230, 235, 239, 254, 261, 271, 299, 312, 362, 406, 412, 443, 467, 481, 494, 685, 685, 686, 689, 708, 708, 709, 711, 800, 800, 801, 801, 1043, 1043, 1045, 1054, 1180, 1181, 1184, 1231, 1551, 1554, 1562, 1607], "ζ = 1/2": [53, 53, 54, 54, 66, 66, 67, 67, 86, 86, 90, 90, 91, 91, 123, 123, 140, 140, 146, 146, 148, 148, 156, 156, 170, 170, 177, 177, 181, 181, 203, 203, 226, 226, 236, 236, 257, 257, 312, 312, 345, 345, 400, 400, 467, 467, 469, 469, 685, 685, 687, 687, 709, 709, 710, 710, 800, 800, 801, 801, 1041, 1041, 1049, 1049, 1187, 1187, 1208, 1208, 1549, 1549, 1582, 1582]}, "(0, ζ, 0)": {"ζ = 0": [0, 0, 0, 44, 48, 58, 63, 66, 72, 79, 80, 86, 89, 91, 92, 102, 110, 138, 149, 154, 157, 160, 161, 170, 175, 179, 181, 187, 197, 201, 204, 212, 226, 229, 234, 238, 239, 239, 264, 265, 276, 339, 368, 404, 423, 489, 507, 524, 685, 685, 685, 690, 704, 706, 709, 711, 800, 800, 800, 800, 1043, 1044, 1058, 1062, 1172, 1173, 1175, 1175, 1553, 1555, 1619, 1639], "ζ = 1/4*": [16, 20, 28, 46, 47, 59, 65, 68, 72, 76, 81, 86, 90, 90, 92, 106, 108, 130, 152, 153, 156, 156, 162, 162, 176, 184, 185, 187, 199, 202, 204, 211, 226, 229, 233, 237, 237, 240, 263, 265, 276, 339, 368, 404, 423, 488, 506, 524, 685, 685, 685, 690, 704, 706, 709, 711, 800, 800, 800, 800, 1043, 1044, 1058, 1062, 1172, 1173, 1175, 1176, 1554, 1555, 1619, 1639], "ζ = 1/2": [22, 29, 42, 46, 46, 62, 64, 71, 71, 74, 81, 86, 90, 90, 93, 104, 112, 122, 146, 151, 157, 158, 163, 163, 173, 185, 188, 189, 200, 203, 204, 210, 226, 230, 233, 234, 236, 241, 262, 264, 276, 339, 368, 404, 423, 488, 506, 524, 685, 685, 685, 690, 704, 706, 709, 711, 800, 800, 800, 800, 1043, 1044, 1058, 1062, 1172, 1172, 1175, 1176, 1554, 1555, 1619, 1639]}, "(0, 0, ζ)": {"ζ = 0": [0, 0, 0, 44, 48, 58, 66, 66, 72, 79, 80, 86, 89, 92, 102, 110, 120, 136, 138, 149, 154, 160, 160, 161, 170, 175, 187, 190, 201, 204, 212, 219, 226, 229, 234, 235, 238, 239, 264, 276, 339, 368, 404, 416, 423, 478, 489, 507, 685, 685, 685, 690, 704, 706, 711, 712, 800, 800, 800, 801, 1043, 1044, 1045, 1058, 1172, 1175, 1175, 1239, 1553, 1555, 1559, 1619], "ζ = 1/4*": [24, 31, 54, 59, 60, 65, 65, 65, 71, 77, 86, 90, 92, 98, 99, 112, 122, 138, 146, 149, 149, 150, 160, 166, 170, 170, 182, 183, 186, 199, 215, 219, 220, 228, 231, 232, 243, 243, 295, 300, 349, 363, 393, 418, 431, 470, 477, 496, 685, 685, 686, 689, 705, 707, 711, 712, 800, 800, 801, 801, 1042, 1043, 1045, 1054, 1181, 1182, 1183, 1230, 1553, 1554, 1561, 1607], "ζ = 1/2": [50, 50, 57, 57, 64, 64, 67, 67, 78, 78, 90, 90, 95, 95, 123, 123, 144, 144, 144, 144, 150, 150, 153, 153, 167, 167, 171, 171, 188, 188, 214, 214, 227, 227, 229, 229, 247, 247, 336, 336, 354, 354, 386, 386, 454, 454, 478, 478, 685, 685, 687, 687, 707, 707, 712, 712, 800, 800, 801, 801, 1041, 1041, 1049, 1049, 1188, 1188, 1207, 1207, 1550, 1550, 1582, 1582]}}, "density_of_states": {"bin_width_cm-1": 100, "percent_of_modes": [18, 24, 11, 7, 7, 0, 6, 6, 6, 0, 6, 3, 2, 0, 0, 5, 1]}, "mean_frequency_cm-1": 463, "mean_frequency_by_element_cm-1": {"Bi": 100, "N": 916, "O": 440}, "debye_temperature_of_the_mean_frequency_K": 888, "widest_gap_cm-1": 308, "branch_groups": [{"branches": 48, "range_cm-1": [0, 524], "kinetic_energy_percent": {"O": 69, "Bi": 25}}, {"branches": 4, "range_cm-1": [684, 690], "kinetic_energy_percent": {"O": 91}}, {"branches": 4, "range_cm-1": [704, 713], "kinetic_energy_percent": {"O": 95}}, {"branches": 4, "range_cm-1": [800, 801], "kinetic_energy_percent": {"N": 76, "O": 24}}, {"branches": 4, "range_cm-1": [1041, 1062], "kinetic_energy_percent": {"O": 94}}, {"branches": 4, "range_cm-1": [1172, 1240], "kinetic_energy_percent": {"N": 74, "O": 26}}, {"branches": 4, "range_cm-1": [1548, 1639], "kinetic_energy_percent": {"N": 64, "O": 36}}], "zero_point_energy_meV_per_atom": 86.1, "vibrational_free_energy_meV_per_atom": {"50 K": 86, "100 K": 83, "200 K": 70, "298 K": 50, "600 K": -44, "1000 K": -220}, "vibrational_entropy_J_per_K_mol_atoms": {"50 K": 2.9, "100 K": 8.0, "200 K": 16.4, "298 K": 22.7, "600 K": 36.3, "1000 K": 47.8}, "isochoric_heat_capacity_J_per_K_mol_atoms": {"50 K": 5.0, "100 K": 9.8, "200 K": 14.5, "298 K": 17.2, "600 K": 21.5, "1000 K": 23.4}, "isochoric_specific_heat_at_298_K_J_per_g_K": 0.359, "mean_on_site_force_constant_N_per_m": {"Bi": 168, "N": 897, "O": 309}, "rms_displacement_along_one_axis_at_298_K_Å": {"Bi": 0.09, "N": 0.111, "O": 0.142}, "rms_displacement_along_one_axis_at_0_K_Å": {"Bi": 0.033, "N": 0.056, "O": 0.07}, "rms_displacement_by_axis_at_298_K_Å": {"Bi": {"a": 0.087, "b": 0.095, "c": 0.088}, "N": {"a": 0.116, "b": 0.093, "c": 0.121}, "O": {"a": 0.141, "b": 0.139, "c": 0.144}}}, "ground_state": {"method": "r²SCAN+rVV10", "program": "dft", "energy_above_hull_meV_per_atom": 0, "magnetic_order": "none"}, "notes_on_the_results": {"notes": ["The zone's boundary is listed only where a wave doubles the cell. The softest mode there has 78% of its kinetic energy on Bi and 19% on O, and moves the atoms mostly along c.", "The displacements are rough, since they rest on long waves that slide layers, chains or molecules past one another."]}, "run_times": {"this_property": ["r²SCAN+rVV10 single point (24 atoms, 64 k-points): 18 s on 4 vCPUs (AMD EPYC).", "r²SCAN+rVV10 single point, 89 runs: from 10 s (24 atoms, 64 k-points) to 38 s (48 atoms, 32 k-points) on 16 vCPUs (AMD EPYC), summing to 37 min.", "r²SCAN DFPT permittivity and Born charges with their ground state (24 atoms, 36 k-points, further k-points of its own for the field's response): 15 s on 16 vCPUs (AMD EPYC).", "phonopy, phonon spectrum and thermal properties from given force constants (24 atoms): 4 s on 4 vCPUs (AMD EPYC).", "phonopy, phonon density of states from given force constants (24 atoms): 2 s on 4 vCPUs (AMD EPYC).", "phonopy, phonon dispersion from given force constants (24 atoms): 2 s on 4 vCPUs (AMD EPYC).", "Together these used 9.9 vCPU-hours."]}}